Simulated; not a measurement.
{"series": "Wet etching by H₃O⁺ (hydrolysis), with no further water molecules: Si–OSiH₃, with OH or CH₃ on the centre", "what_changes": "the number of CH₃ groups on the centre", "about": "These values are gathered from the members' own records, and the series may have further members that aren't given here. A pair of members is compared in the methods that have both. The methods disagree on it if two put it in opposite orders, each by more than any stated margin, and it's otherwise too close to tell if one is within that margin. Signs are counted likewise. A percentage is null where the mean size is within the margin. Agreement between methods doesn't show that they're right.", "quantities": [{"quantity": "the free-energy barrier at 25 °C, in kJ/mol, as the largest rise from the separate reactants, their complex or an intermediate", "methods_and_checks": ["Each cluster is a free molecule, whose name gives the bond that breaks after a dash, or as atoms 1 and 2 of its SMILES, and one step's rate isn't a film's etch rate. The functionals' values are def2-TZVPD single points by PySCF 2.15.1, in SMD water unless another continuum is named, on B3LYP-D4's structures, which a learned potential proposed, and with B3LYP-D4's vibrations. Any CCSD(T) is Psi4 1.11's DLPNO, with MP2's correction to the basis limit and ωB97M-V's solvation. The separate reactants are the cluster alone, and the etchant with its waters, each at 1 mol/L but for water, which is pure. Every method's barrier is along the path whose top is the lowest found by ωB97M-V, though it may start from a minimum beside that path, and every method's highest free energy is on that same path, which needn't be the lowest by the other methods. These calculations missed their check against measurements. ωB97M-V's barriers are 13 kJ/mol (17%) off on average for molecules in water, and order 49 of 53 clearly different pairs rightly, but its differences are about as far off as the measured ones are large. Against films' etch rates it's 27 kJ/mol (30%) off for Si, Ge and their compounds, and 44 (54%) too low for metals' oxides. It orders only 24 of 35 clear pairs of films rightly, and wrongly makes nitride faster than silica in dilute HF, and Ge slower than Si in H₂O₂.", "The continuum alone hydrates a small ion too weakly, so with few waters the separate reactants lie too high, by tens of kJ/mol where there are none, and the levels above them are too low. The barrier can still be much higher, with so little water to carry a proton or hydrate the group that leaves.", "Water's own path also runs in such a bath, so a barrier above water's doesn't mean that this etchant slows the step."], "members": [{"member": "Si(OH)₃–OSiH₃", "note": "Associative.", "ωB97M-V": 76.2, "PBE0-D3(BJ)": 81.4, "r²SCAN-D4": 81.7, "LC-ωPBE-D3(BJ)": 78.4, "CCSD(T)": 79.7, "ωB97M-V in C-PCM": 56.5}, {"member": "Si(CH₃)(OH)₂–OSiH₃", "note": "Associative.", "ωB97M-V": 69.5, "PBE0-D3(BJ)": 80.0, "r²SCAN-D4": 80.4, "LC-ωPBE-D3(BJ)": 76.1, "CCSD(T)": 70.9, "ωB97M-V in C-PCM": 55.3}], "agreement": {"margin": 4.0, "all methods": {"on_each_member's_sign": {"agree": 2, "disagree": 0}, "on_each_pair's_order": {"agree": 0, "disagree": 0, "too_close_to_tell": 1}}, "PBE0-D3(BJ) against ωB97M-V": {"on_each_member's_sign": {"agree": 2, "disagree": 0}, "on_each_pair's_order": {"agree": 0, "disagree": 0, "too_close_to_tell": 1}, "mean_difference": 7.85, "mean_absolute_difference_as_percent_of_the_mean_size": 10.8, "mean_absolute_difference_in_changes_between_members_as_percent_of_their_mean_size": 79.1}, "r²SCAN-D4 against ωB97M-V": {"on_each_member's_sign": {"agree": 2, "disagree": 0}, "on_each_pair's_order": {"agree": 0, "disagree": 0, "too_close_to_tell": 1}, "mean_difference": 8.2, "mean_absolute_difference_as_percent_of_the_mean_size": 11.3, "mean_absolute_difference_in_changes_between_members_as_percent_of_their_mean_size": 80.6}, "LC-ωPBE-D3(BJ) against ωB97M-V": {"on_each_member's_sign": {"agree": 2, "disagree": 0}, "on_each_pair's_order": {"agree": 0, "disagree": 0, "too_close_to_tell": 1}, "mean_difference": 4.4, "mean_absolute_difference_as_percent_of_the_mean_size": 6.0, "mean_absolute_difference_in_changes_between_members_as_percent_of_their_mean_size": 65.7}, "CCSD(T) against ωB97M-V": {"on_each_member's_sign": {"agree": 2, "disagree": 0}, "on_each_pair's_order": {"agree": 1, "disagree": 0}, "mean_difference": 2.45, "mean_absolute_difference_as_percent_of_the_mean_size": 3.4, "mean_absolute_difference_in_changes_between_members_as_percent_of_their_mean_size": 31.3}, "ωB97M-V in C-PCM against ωB97M-V": {"on_each_member's_sign": {"agree": 2, "disagree": 0}, "on_each_pair's_order": {"agree": 0, "disagree": 0, "too_close_to_tell": 1}, "mean_difference": -17.0, "mean_absolute_difference_as_percent_of_the_mean_size": 23.3, "mean_absolute_difference_in_changes_between_members_as_percent_of_their_mean_size": 82.1}}}, {"quantity": "the path's highest free energy above the separate reactants at 25 °C, in kJ/mol", "methods_and_checks": ["Each cluster is a free molecule, whose name gives the bond that breaks after a dash, or as atoms 1 and 2 of its SMILES, and one step's rate isn't a film's etch rate. The functionals' values are def2-TZVPD single points by PySCF 2.15.1, in SMD water unless another continuum is named, on B3LYP-D4's structures, which a learned potential proposed, and with B3LYP-D4's vibrations. Any CCSD(T) is Psi4 1.11's DLPNO, with MP2's correction to the basis limit and ωB97M-V's solvation. The separate reactants are the cluster alone, and the etchant with its waters, each at 1 mol/L but for water, which is pure. Every method's barrier is along the path whose top is the lowest found by ωB97M-V, though it may start from a minimum beside that path, and every method's highest free energy is on that same path, which needn't be the lowest by the other methods. These calculations missed their check against measurements. ωB97M-V's barriers are 13 kJ/mol (17%) off on average for molecules in water, and order 49 of 53 clearly different pairs rightly, but its differences are about as far off as the measured ones are large. Against films' etch rates it's 27 kJ/mol (30%) off for Si, Ge and their compounds, and 44 (54%) too low for metals' oxides. It orders only 24 of 35 clear pairs of films rightly, and wrongly makes nitride faster than silica in dilute HF, and Ge slower than Si in H₂O₂.", "The continuum alone hydrates a small ion too weakly, so with few waters the separate reactants lie too high, by tens of kJ/mol where there are none, and the levels above them are too low. The barrier can still be much higher, with so little water to carry a proton or hydrate the group that leaves.", "Water's own path also runs in such a bath, so a barrier above water's doesn't mean that this etchant slows the step."], "members": [{"member": "Si(OH)₃–OSiH₃", "ωB97M-V": 76.2, "PBE0-D3(BJ)": 76.5, "r²SCAN-D4": 79.7, "LC-ωPBE-D3(BJ)": 77.9, "CCSD(T)": 79.7, "ωB97M-V in C-PCM": 51.3}, {"member": "Si(CH₃)(OH)₂–OSiH₃", "ωB97M-V": 62.3, "PBE0-D3(BJ)": 63.8, "r²SCAN-D4": 67.4, "LC-ωPBE-D3(BJ)": 64.3, "CCSD(T)": 67.0, "ωB97M-V in C-PCM": 37.3}], "agreement": {"margin": 4.0, "all methods": {"on_each_member's_sign": {"agree": 2, "disagree": 0}, "on_each_pair's_order": {"agree": 1, "disagree": 0}}, "PBE0-D3(BJ) against ωB97M-V": {"on_each_member's_sign": {"agree": 2, "disagree": 0}, "on_each_pair's_order": {"agree": 1, "disagree": 0}, "mean_difference": 0.9, "mean_absolute_difference_as_percent_of_the_mean_size": 1.3, "mean_absolute_difference_in_changes_between_members_as_percent_of_their_mean_size": 8.6}, "r²SCAN-D4 against ωB97M-V": {"on_each_member's_sign": {"agree": 2, "disagree": 0}, "on_each_pair's_order": {"agree": 1, "disagree": 0}, "mean_difference": 4.3, "mean_absolute_difference_as_percent_of_the_mean_size": 6.2, "mean_absolute_difference_in_changes_between_members_as_percent_of_their_mean_size": 11.5}, "LC-ωPBE-D3(BJ) against ωB97M-V": {"on_each_member's_sign": {"agree": 2, "disagree": 0}, "on_each_pair's_order": {"agree": 1, "disagree": 0}, "mean_difference": 1.85, "mean_absolute_difference_as_percent_of_the_mean_size": 2.7, "mean_absolute_difference_in_changes_between_members_as_percent_of_their_mean_size": 2.2}, "CCSD(T) against ωB97M-V": {"on_each_member's_sign": {"agree": 2, "disagree": 0}, "on_each_pair's_order": {"agree": 1, "disagree": 0}, "mean_difference": 4.1, "mean_absolute_difference_as_percent_of_the_mean_size": 5.9, "mean_absolute_difference_in_changes_between_members_as_percent_of_their_mean_size": 8.6}, "ωB97M-V in C-PCM against ωB97M-V": {"on_each_member's_sign": {"agree": 2, "disagree": 0}, "on_each_pair's_order": {"agree": 1, "disagree": 0}, "mean_difference": -25.0, "mean_absolute_difference_as_percent_of_the_mean_size": 36.0, "mean_absolute_difference_in_changes_between_members_as_percent_of_their_mean_size": 0.7}}}]}